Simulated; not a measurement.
{"series": "Selective deposition: Ru(cymene)(chd) [(1,3-cyclohexadiene)(p-cymene)ruthenium] on a layer of each inhibitor on bare TiN(100)", "what_changes": "the inhibitor", "about": "These values are gathered from the members' own records, and the series may have further members that aren't given here. A pair of members is compared in the methods that have both. The methods disagree on it if two put it in opposite orders, each by more than any stated margin, and it's otherwise too close to tell if one is within that margin. Signs are counted likewise. A percentage is null where the mean size is within the margin. Agreement between methods doesn't show that they're right.", "quantities": [{"quantity": "the whole precursor's adsorption energy on the full layer, in eV", "methods_and_checks": ["Plane-wave PAW DFT on slabs in the DFT code. Learned potentials proposed the structures, r²SCAN+rVV10 converged them, and any other method is a single point on those. Energies have no zero-point terms. Each member has the fastest of its searched reactions, by transition-state theory at 250 °C and 10 Pa, so the sort can change along the series. A product can fall back until its by-product leaves, or until a further step uses it up, which is assumed to take a second. An H atom that splits off an arriving molecule on a metal is assumed not to return. The layer is one packing in a small periodic cell, on an ideal slab, and a missing molecule repeats in every cell. A real layer has a range of gaps, and boundaries and dirt, and can spread aside to make room. A co-reactant can also change it, as by hydrolysing a silane's remaining ligands. So these numbers don't say whether a real film grows. No barrier in a layer has been checked against a measurement. Forty cases on layers were searched again, from another seed and with twice the effort. In r²SCAN+rVV10, 76 bound states moved by 0.06 eV on average (5% of the binding), and three were lower by 0.2 to 0.9 eV. 126 reactions' tops moved by 0.15 eV (13% of their mean distance from the gas's level): 12 were lower by 0.2 to 1.3 eV, and 14 higher by 0.2 to 1.0. So the fastest rate at 250 °C moved over a hundredfold on 17 of 75 faces. Both searches share their potentials and their rules for sites, and can miss the same path. These are calculated steps on ideal slabs, and no forecast of whether or where a film grows, even where the methods agree. A rule that we built on such steps called 22 of 50 published cases of selective deposition rightly (44%), where always saying “no selectivity” gets 25."], "members": [{"member": "SiMe₂(NMe₂)₂ [bis(dimethylamino)dimethylsilane]", "r²SCAN+rVV10": -0.84, "rev-vdW-DF2": -0.7, "optB88-vdW": -1.02}]}, {"quantity": "the energy of the fastest reaction's top on the full layer, from the reactants, in eV", "methods_and_checks": ["Plane-wave PAW DFT on slabs in the DFT code. Learned potentials proposed the structures, r²SCAN+rVV10 converged them, and any other method is a single point on those. Energies have no zero-point terms. Each member has the fastest of its searched reactions, by transition-state theory at 250 °C and 10 Pa, so the sort can change along the series. A product can fall back until its by-product leaves, or until a further step uses it up, which is assumed to take a second. An H atom that splits off an arriving molecule on a metal is assumed not to return. The layer is one packing in a small periodic cell, on an ideal slab, and a missing molecule repeats in every cell. A real layer has a range of gaps, and boundaries and dirt, and can spread aside to make room. A co-reactant can also change it, as by hydrolysing a silane's remaining ligands. So these numbers don't say whether a real film grows. No barrier in a layer has been checked against a measurement. Forty cases on layers were searched again, from another seed and with twice the effort. In r²SCAN+rVV10, 76 bound states moved by 0.06 eV on average (5% of the binding), and three were lower by 0.2 to 0.9 eV. 126 reactions' tops moved by 0.15 eV (13% of their mean distance from the gas's level): 12 were lower by 0.2 to 1.3 eV, and 14 higher by 0.2 to 1.0. So the fastest rate at 250 °C moved over a hundredfold on 17 of 75 faces. Both searches share their potentials and their rules for sites, and can miss the same path. These are calculated steps on ideal slabs, and no forecast of whether or where a film grows, even where the methods agree. A rule that we built on such steps called 22 of 50 published cases of selective deposition rightly (44%), where always saying “no selectivity” gets 25."], "members": [{"member": "SiMe₂(NMe₂)₂ [bis(dimethylamino)dimethylsilane]", "note": "Ru(cymene)(chd) → Ru(cymene)* + chd*. Somewhere on its path other bonds changed too, or an inhibitor was pushed up.", "r²SCAN+rVV10": 1.35, "rev-vdW-DF2": 1.69, "optB88-vdW": 1.21}]}, {"quantity": "the whole precursor's adsorption energy on the layer with one molecule missing, in eV", "methods_and_checks": ["Plane-wave PAW DFT on slabs in the DFT code. Learned potentials proposed the structures, r²SCAN+rVV10 converged them, and any other method is a single point on those. Energies have no zero-point terms. Each member has the fastest of its searched reactions, by transition-state theory at 250 °C and 10 Pa, so the sort can change along the series. A product can fall back until its by-product leaves, or until a further step uses it up, which is assumed to take a second. An H atom that splits off an arriving molecule on a metal is assumed not to return. The layer is one packing in a small periodic cell, on an ideal slab, and a missing molecule repeats in every cell. A real layer has a range of gaps, and boundaries and dirt, and can spread aside to make room. A co-reactant can also change it, as by hydrolysing a silane's remaining ligands. So these numbers don't say whether a real film grows. No barrier in a layer has been checked against a measurement. Forty cases on layers were searched again, from another seed and with twice the effort. In r²SCAN+rVV10, 76 bound states moved by 0.06 eV on average (5% of the binding), and three were lower by 0.2 to 0.9 eV. 126 reactions' tops moved by 0.15 eV (13% of their mean distance from the gas's level): 12 were lower by 0.2 to 1.3 eV, and 14 higher by 0.2 to 1.0. So the fastest rate at 250 °C moved over a hundredfold on 17 of 75 faces. Both searches share their potentials and their rules for sites, and can miss the same path. These are calculated steps on ideal slabs, and no forecast of whether or where a film grows, even where the methods agree. A rule that we built on such steps called 22 of 50 published cases of selective deposition rightly (44%), where always saying “no selectivity” gets 25."], "members": [{"member": "SiMe₂(NMe₂)₂ [bis(dimethylamino)dimethylsilane]", "r²SCAN+rVV10": -1.36, "rev-vdW-DF2": -1.13, "optB88-vdW": -1.49}]}, {"quantity": "the energy of the fastest reaction's top on the layer with one molecule missing, from the reactants, in eV", "methods_and_checks": ["Plane-wave PAW DFT on slabs in the DFT code. Learned potentials proposed the structures, r²SCAN+rVV10 converged them, and any other method is a single point on those. Energies have no zero-point terms. Each member has the fastest of its searched reactions, by transition-state theory at 250 °C and 10 Pa, so the sort can change along the series. A product can fall back until its by-product leaves, or until a further step uses it up, which is assumed to take a second. An H atom that splits off an arriving molecule on a metal is assumed not to return. The layer is one packing in a small periodic cell, on an ideal slab, and a missing molecule repeats in every cell. A real layer has a range of gaps, and boundaries and dirt, and can spread aside to make room. A co-reactant can also change it, as by hydrolysing a silane's remaining ligands. So these numbers don't say whether a real film grows. No barrier in a layer has been checked against a measurement. Forty cases on layers were searched again, from another seed and with twice the effort. In r²SCAN+rVV10, 76 bound states moved by 0.06 eV on average (5% of the binding), and three were lower by 0.2 to 0.9 eV. 126 reactions' tops moved by 0.15 eV (13% of their mean distance from the gas's level): 12 were lower by 0.2 to 1.3 eV, and 14 higher by 0.2 to 1.0. So the fastest rate at 250 °C moved over a hundredfold on 17 of 75 faces. Both searches share their potentials and their rules for sites, and can miss the same path. These are calculated steps on ideal slabs, and no forecast of whether or where a film grows, even where the methods agree. A rule that we built on such steps called 22 of 50 published cases of selective deposition rightly (44%), where always saying “no selectivity” gets 25."], "members": [{"member": "SiMe₂(NMe₂)₂ [bis(dimethylamino)dimethylsilane]", "note": "Ru(cymene)(chd) → Ru(cymene)* + chd*.", "r²SCAN+rVV10": -0.09, "rev-vdW-DF2": 0.14, "optB88-vdW": -0.43}]}]}